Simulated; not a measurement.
{"series": "Adsorption of compounds of Al on α-cristobalite SiO₂(101) with 4.9 Si–H per nm², beyond DFT", "what_changes": "the ligands", "about": "These values are gathered from the members' own records, and the series may have further members that aren't given here. A pair of members is compared in the methods that have both. The methods disagree on it if two put it in opposite orders, each by more than any stated margin, and it's otherwise too close to tell if one is within that margin. Signs are counted likewise. A percentage is null where the mean size is within the margin. Agreement between methods doesn't show that they're right.", "quantities": [{"quantity": "adsorption energy, in eV", "methods_and_checks": ["Plane-wave PAW DFT, with one adsorbate in a periodic slab's cell. A learned potential proposed the poses, r²SCAN+rVV10 relaxed the best, and the other functionals took its lowest structure, which they relaxed again on metals and left as it was elsewhere, so another form may be lower in them. Each value is for the lowest structure found in which the adsorbate stays whole, counted from the clean slab and the free adsorbate, and is negative for binding. A member that reacted in every start, or in effect in its lowest structure, is missing. Reactions weren't searched for and no barrier was calculated, so a member with no remark on a lower product may be only metastable too. Members can also differ in their cell, as each one's coverage shows, and unlike surfaces in their slab's thickness and in how fully they're ended. The methods beyond DFT are single points on r²SCAN+rVV10's structures. The RPA takes the whole slab and PBEsol's orbitals, and rSE adds renormalised single excitations. A CCSD(T)-corrected value is RPA+rSE's on the slab, or failing that r²SCAN+rVV10's, plus CCSD(T)'s difference from it on a capped cluster."], "members": [{"member": "AlCl3", "note": "0.6 per nm²; Al bonded to the surface's O at 1.98 Å; counted from the monomer, though its vapour can be largely dimers; in r²SCAN+rVV10 its class is unchecked against measurements; in CCSD(T) its class is unchecked against measurements", "CCSD(T)-corrected": -0.9, "RPA+rSE": -0.93, "RPA": -0.79, "r²SCAN+rVV10": -0.96, "rev-vdW-DF2": -0.82, "RPBE-D3": -0.79, "HSE06-D3": -1.07, "ωB97M-V": -1.03}, {"member": "AlMe2Cl", "note": "0.6 per nm²; Al bonded to the surface's O at 2.12 Å; counted from the monomer, though its vapour can be largely dimers; in r²SCAN+rVV10 its class is unchecked against measurements; in CCSD(T) its class is unchecked against measurements", "CCSD(T)-corrected": -0.62, "RPA+rSE": -0.67, "RPA": -0.51, "r²SCAN+rVV10": -0.69, "rev-vdW-DF2": -0.57, "RPBE-D3": -0.54, "HSE06-D3": -0.77, "ωB97M-V": -0.75}, {"member": "AlMe3", "note": "0.6 per nm²; Al bonded to the surface's O at 2.20 Å; counted from the monomer, though its vapour can be largely dimers; in r²SCAN+rVV10 its class is unchecked against measurements; in CCSD(T) its class is unchecked against measurements", "CCSD(T)-corrected": -0.5, "RPA+rSE": -0.56, "RPA": -0.39, "r²SCAN+rVV10": -0.58, "rev-vdW-DF2": -0.47, "RPBE-D3": -0.44, "HSE06-D3": -0.64, "ωB97M-V": -0.63}], "agreement": {"margin": 0.05, "all methods": {"on_each_member's_sign": {"agree": 3, "disagree": 0}, "on_each_pair's_order": {"agree": 3, "disagree": 0}}, "RPA+rSE against CCSD(T)-corrected": {"on_each_member's_sign": {"agree": 3, "disagree": 0}, "on_each_pair's_order": {"agree": 3, "disagree": 0}, "mean_difference": -0.0467, "mean_absolute_difference_as_percent_of_the_mean_size": 6.9, "mean_absolute_difference_in_changes_between_members_as_percent_of_their_mean_size": 7.5}, "RPA against CCSD(T)-corrected": {"on_each_member's_sign": {"agree": 3, "disagree": 0}, "on_each_pair's_order": {"agree": 3, "disagree": 0}, "mean_difference": 0.11, "mean_absolute_difference_as_percent_of_the_mean_size": 16.3, "mean_absolute_difference_in_changes_between_members_as_percent_of_their_mean_size": 0.0}, "r²SCAN+rVV10 against CCSD(T)-corrected": {"on_each_member's_sign": {"agree": 3, "disagree": 0}, "on_each_pair's_order": {"agree": 3, "disagree": 0}, "mean_difference": -0.07, "mean_absolute_difference_as_percent_of_the_mean_size": 10.4, "mean_absolute_difference_in_changes_between_members_as_percent_of_their_mean_size": 5.0}, "rev-vdW-DF2 against CCSD(T)-corrected": {"on_each_member's_sign": {"agree": 3, "disagree": 0}, "on_each_pair's_order": {"agree": 3, "disagree": 0}, "mean_difference": 0.0533, "mean_absolute_difference_as_percent_of_the_mean_size": 7.9, "mean_absolute_difference_in_changes_between_members_as_percent_of_their_mean_size": 12.5}, "RPBE-D3 against CCSD(T)-corrected": {"on_each_member's_sign": {"agree": 3, "disagree": 0}, "on_each_pair's_order": {"agree": 3, "disagree": 0}, "mean_difference": 0.0833, "mean_absolute_difference_as_percent_of_the_mean_size": 12.4, "mean_absolute_difference_in_changes_between_members_as_percent_of_their_mean_size": 12.5}, "HSE06-D3 against CCSD(T)-corrected": {"on_each_member's_sign": {"agree": 3, "disagree": 0}, "on_each_pair's_order": {"agree": 3, "disagree": 0}, "mean_difference": -0.153, "mean_absolute_difference_as_percent_of_the_mean_size": 22.8, "mean_absolute_difference_in_changes_between_members_as_percent_of_their_mean_size": 7.5}, "ωB97M-V against CCSD(T)-corrected": {"on_each_member's_sign": {"agree": 3, "disagree": 0}, "on_each_pair's_order": {"agree": 3, "disagree": 0}, "mean_difference": -0.13, "mean_absolute_difference_as_percent_of_the_mean_size": 19.3, "mean_absolute_difference_in_changes_between_members_as_percent_of_their_mean_size": 0.0}}}]}